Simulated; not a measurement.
{"formula": "Y5Ni6In11", "space_group": "Cmmm", "property": "plasma frequency and Fermi velocity", "method": {"name": "r²SCAN", "program": "The DFT code and BoltzTraP2 26.3.1", "known_error": "In our tests on 28 metals, its plasma frequencies missed the measured ones by 13% in the median and were mostly too high, most of all in the magnets Fe and FeSn, at 1.7 and 2.6 times the measured."}, "notes": ["BoltzTraP2 interpolated the bands from 1415 irreducible k-points. The sums over the Fermi surface are at 300 K, without spin–orbit coupling. The plasma frequency is Drude's, unscreened. All electrons are taken to have one mean free path λ, which isn't calculated. Correlations that make electrons heavier are left out."], "values": {"plasma_frequency_eV": 2.41, "rms_fermi_velocity_1e5_m_per_s": 3.24, "resistivity_times_mean_free_path_1e-16_ohm_m2": 30.3, "lowest_plasma_frequency_eV": 1.52, "highest_plasma_frequency_eV": 3.29, "resistivity_times_mean_free_path_along_best_axis_1e-16_ohm_m2": 17.9, "resistivity_times_mean_free_path_along_worst_axis_1e-16_ohm_m2": 63.7}, "structure": {"cell": {"a": 14.337, "b": 14.516, "c": 4.304}, "sites": [["Y", "2a", 0, 0, 0], ["Y", "8q", 0.1746, 0.3662, 0.5], ["Ni", "4g", 0.403, 0, 0], ["Ni", "8q", 0.1361, 0.0835, 0.5], ["In", "2c", 0.5, 0, 0.5], ["In", "4g", 0.2222, 0, 0], ["In", "4i", 0, 0.3426, 0], ["In", "4j", 0, 0.197, 0.5], ["In", "8p", 0.1579, 0.1939, 0]], "relaxed_in": "r²SCAN", "starting_structure": "a guess, made by putting other elements into another crystal's structure, and relaxing or resizing it with learned potentials"}, "ground_state": {"method": "r²SCAN", "program": "dft", "energy_above_hull_meV_per_atom": 19, "magnetic_order": "none"}, "notes_on_the_results": {"notes": ["The plasma frequency is 3.29 eV along c, 2.06 along b and 1.52 along a, with a root mean square of 2.41. On their own k-mesh, these sums have 0.43 states per eV and atom at the Fermi level.", "The resistivity times λ is 17.9 × 10⁻¹⁶ Ω m² along c, 36.2 along b and 63.7 along a, with a harmonic mean of 30.3."]}, "run_times": {"this_property": ["r²SCAN single point with band energies, 10 runs (22 atoms, 96 k-points): from 37 s (bands at 42 k-points) to 3.0 min (bands at 708 k-points) on 16 vCPUs, summing to 20 min.", "BoltzTraP2, band interpolation and Boltzmann transport, 5 runs (22 atoms): from 3 s (11 bands, 42 irreducible k-points) to 11 s (11 bands, 1,415 irreducible k-points) on 4 vCPUs (Intel Xeon), summing to 26 s.", "Together these used 5.4 vCPU-hours."]}}